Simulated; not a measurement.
{"material": "Fm-3m Pt(111) on R-3m KNdTe₂(10-14)", "family": "metals on semiconductors and insulators", "design": {"substrate": "KNdTe2", "film": "Pt", "fit": 1}, "method": "One abrupt interface between two stoichiometric slabs in vacuum, at 0 K, with the film strained to the substrate. Indices are on the axes of each space group's standard setting. Each crystal was relaxed beforehand in r²SCAN+rVV10 in VASP. The learned potential PET-MAD ranked its faces and endings, and with D3 chose the arrangement, and but for magnetic metals and some other magnets set the film's thinning and inner displacements and each slab's far face, which DFT holds as they are. r²SCAN+rVV10 in our DFT code (PAW, 480 eV, dipole correction) relaxed up to 6 Å on each side of the interface, and the same atoms of each slab alone, for up to three pairs of endings. The values are those of the pair with the highest work of separation less the cost of its two cuts, which is the potential's less what the bare slabs gain in DFT. Band edges are those of the unstrained bulk crystals in HSE06, plus any spin–orbit shift from r²SCAN in VASP, lined up by the atoms' potentials in each slab's middle, and followed to the interface along any field there.", "check_against_measurements": {"summary": "The barriers were compared with published measurements on 249 pairs, whatever face was measured and with a pair's two barriers related by its measured gap, and were 0.45 eV off for electrons and 0.53 for holes (root mean square), with the largest misses on wide gaps. Their differences between two substrates under one metal beat predicting none, though for electrons only narrowly without the gaps of over 5 eV, but those between two metals on one substrate didn't: they were 0.44 eV off against 0.38, though 70% of those measured at 0.2 eV or more had the right sign. The works were compared with those of 62 pairs, mostly from liquid drops on ceramics or glass and then raised by 28% (the median by which the solid metals' calculated surface energies exceed their liquids' measured surface tensions), and were 0.76 J/m² too high on average, most of all on nitrides, SiC and diamond, and their differences were worse than predicting none (1.04 against 0.54 J/m²). The dipole is unchecked. Where two metals' barriers were calculated to differ by 0.65 eV or more, the measured difference was typically a third of that, so a ranking of metals is the calculation's, and may not hold in real contacts. The 25 electron barriers that were calculated at 0.6 eV or less, with 1.5 eV or more for holes, were 0.5 eV too low on average. About a fifth of the library was added after this comparison: most of its magnets, ordered alloys and semimetals, every crystal of over 24 atoms, and those with Pr, Nd or a noble gas. Eleven electron barriers with those metals, seven of them Cr's, were then 0.77 eV off, or 0.43 without Cr on BN, which was 2.2 eV too low. Three more were stopped unfinished.", "properties": {"electron barrier": {"bar": "missed, with an error in a change of substrate of 0.63 eV, against a bar of 0.40 and 1.31 for predicting no change", "least_change_taken_as_resolved": "0.65 eV"}, "hole barrier": {"bar": "missed, with an error in a change of substrate of 0.80 eV, against a bar of 0.40 and 1.71 for predicting no change", "least_change_taken_as_resolved": "0.8 eV"}}, "failed": {"a barrier's change between two metals on one substrate": "an error of 0.44 eV, against a bar of 0.40 and 0.38 for predicting no change", "work of separation": "an error in a change of 1.04 J/m², against a bar of 0.45 and 0.54 for predicting no change"}}, "known_limit": "Against measurements of liquid metals on crystals with a gap, this method's works of separation did worse than predicting no change. They are those of ideal, clean faces, and can be many times the measured ones, above all on diamond, SiC and nitrides.", "warnings": ["The 4f electrons of Nd are held in the core, as for a trivalent atom, by pslibrary's PAW files with an added f projector that was set by agreement with VASP.", "In real KNdTe₂, 4f levels can lie inside this gap, which may then be narrower, and neither code has them.", "Nothing tests how far the two crystals would react in time, or whether this interface could be grown. Other faces, endings or oxygen contents can give very different values."], "substrate": {"formula": "KNdTe2", "space_group": "R-3m", "lattice_lengths_A": [4.596, 4.596, 24.346], "face": "(10-14)", "cells_in_the_ending": 1, "outer_planes_before_relaxing": "KNdTe₂, KNdTe₂ at 3.5 Å", "on_the_relaxed_bare_face": "each element's outermost atom lies at a depth of 0.0 Å for Te, 0.1 Å for K and 0.5 Å for Nd", "hse06_gap_eV": 1.59, "r2scan_rvv10_gap_without_spin_orbit_coupling_eV": 1.52, "spin_orbit_coupling_included": true, "bare_ionisation_energy_eV": 4.68, "bare_electron_affinity_eV": 3.09}, "film": {"formula": "Pt", "space_group": "Fm-3m", "lattice_lengths_A": [3.935, 3.935, 3.935], "face": "(111)", "cells_in_the_ending": 1, "outer_planes_before_relaxing": "Pt, Pt at 2.3 Å", "note": "The lattice lengths are the unstrained crystal's, and the bare levels the strained film's.", "bare_work_function_eV": 5.85}, "fit": "20 cells of Pt(111) on 3 of KNdTe₂(10-14), with [2-1-1] along [20-2-1], in 133.7 Å² and 204 atoms; the film is strained by +0.6% and −0.9% in the plane and +0.4% along its normal", "values": {"electron_barrier_eV": 0.74, "hole_barrier_eV": 0.85, "work_of_separation_J_per_m2": 1.69, "shortest_distance_across_A": 2.66, "interface_dipole_eV": 2.03}, "standard_errors": {}, "definitions": {"electron_barrier_eV": "The substrate's conduction edge less the Fermi level.", "hole_barrier_eV": "The Fermi level less the substrate's valence edge.", "work_of_separation_J_per_m2": "The energy to part the interface into two relaxed slabs, with the film still strained.", "shortest_distance_across_A": "The shortest distance between an atom of the substrate and one of the film.", "interface_dipole_eV": "How far joining raises the film's levels against the substrate's, from where a common vacuum level puts them."}, "search": ["the learned potential PET-MAD, with D3's dispersion, relaxed 32 placings, and has a work of separation of 1.67 J/m² for this one", "KNdTe₂ ends, before relaxing and in one cell of its face, in KNdTe₂, KNdTe₂ at 3.5 Å", "the potential has no spin, and was given La in place of Nd"], "other_endings": [], "bonding": "shortest distance across 2.66 Å (Pt–Te, the film's atom first); contacts within 1.17 times their covalent radii and 0.7 Å of both atoms' shortest: Pt–Te 9.0 per nm² at 2.66–2.96 Å, Pt–Nd 6.7 per nm² at 2.83–3.29 Å, Pt–K 5.2 per nm² at 3.11–3.29 Å", "structure": {"cell_A": [[0.0, 9.696, 0.0], [-13.787, 0.0, 0.0], [0.0, 0.0, 48.0]], "symbols": "Te K Nd Te Te K Nd Te Te K Nd Te Te K Nd Te Te K Nd Te Te K Nd Te Te K Nd Te Te K Nd Te Te K Nd Te Te K Nd Te Te K Nd Te Te K Nd Te Te K Nd Te Te K Nd Te Te K Nd Te Te K Nd Te Te K Nd Te Te K Nd Te Te K Nd Te Te K Nd Te Te K Nd Te Pt Pt Pt Pt Pt Pt Pt Pt Pt Pt Pt Pt Pt Pt Pt Pt Pt Pt Pt Pt Pt Pt Pt Pt Pt Pt Pt Pt Pt Pt Pt Pt Pt Pt Pt Pt Pt Pt Pt Pt Pt Pt Pt Pt Pt Pt Pt Pt Pt Pt Pt Pt Pt Pt Pt Pt Pt Pt Pt Pt Pt Pt Pt Pt Pt Pt Pt Pt Pt Pt Pt Pt Pt Pt Pt Pt Pt Pt Pt Pt Pt Pt Pt Pt Pt Pt Pt Pt Pt Pt Pt Pt Pt Pt Pt Pt Pt Pt Pt Pt Pt Pt Pt Pt Pt Pt Pt Pt Pt Pt Pt Pt Pt Pt Pt Pt Pt Pt Pt Pt", "substrate_atoms": 84, "positions_from_the_learned_potential_A": [[-6.89, 8.79, 6.84], [-4.59, 6.15, 7.01], [-4.59, 1.19, 7.25], [-6.89, 3.46, 7.17], [-4.6, 1.32, 10.38], [-6.89, 8.4, 10.39], [-6.89, 3.59, 10.4], [-9.2, 5.81, 10.53], [-6.89, 3.62, 13.66], [-4.6, 0.98, 13.8], [-4.6, 5.83, 13.8], [-6.89, 8.04, 13.94], [-4.6, 5.8, 16.99], [-6.89, 3.16, 17.13], [-6.89, 8.01, 17.13], [-9.19, 0.52, 17.27], [-6.89, 7.98, 20.32], [-4.6, 5.34, 20.46], [-4.6, 0.49, 20.46], [-6.89, 2.7, 20.6], [-4.6, 0.53, 23.67], [-6.89, 7.58, 23.8], [-6.91, 2.77, 23.84], [-9.23, 4.99, 23.99], [-6.94, 2.62, 27.07], [-9.14, 0.08, 26.95], [-9.21, 4.93, 27.31], [-6.88, 7.22, 27.38], [-2.29, 8.79, 6.84], [-13.78, 6.15, 7.01], [-13.78, 1.19, 7.25], [-2.3, 3.46, 7.17], [-0.0, 1.32, 10.38], [-2.3, 8.4, 10.39], [-2.3, 3.59, 10.4], [-4.6, 5.81, 10.53], [-2.3, 3.62, 13.66], [-0.0, 0.98, 13.8], [-0.0, 5.83, 13.8], [-2.3, 8.04, 13.94], [-0.0, 5.8, 16.99], [-2.3, 3.16, 17.13], [-2.3, 8.01, 17.13], [-4.6, 0.52, 17.27], [-2.3, 7.98, 20.32], [-0.0, 5.34, 20.46], [-0.0, 0.49, 20.46], [-2.3, 2.7, 20.6], [-0.0, 0.51, 23.67], [-2.31, 7.57, 23.8], [-2.29, 2.77, 23.84], [-4.61, 4.99, 23.94], [-2.3, 2.62, 27.07], [-4.62, 0.08, 26.97], [-4.62, 4.87, 27.24], [-2.36, 7.22, 27.38], [-11.48, 8.79, 6.84], [-9.19, 6.15, 7.01], [-9.19, 1.19, 7.25], [-11.49, 3.46, 7.17], [-9.19, 1.32, 10.38], [-11.49, 8.4, 10.39], [-11.49, 3.59, 10.4], [-0.0, 5.81, 10.53], [-11.49, 3.62, 13.66], [-9.19, 0.98, 13.8], [-9.19, 5.83, 13.8], [-11.49, 8.04, 13.94], [-9.19, 5.8, 16.99], [-11.49, 3.16, 17.13], [-11.49, 8.01, 17.13], [-13.79, 0.52, 17.27], [-11.49, 7.98, 20.32], [-9.19, 5.34, 20.46], [-9.19, 0.49, 20.46], [-11.49, 2.7, 20.6], [-9.2, 0.51, 23.66], [-11.49, 7.58, 23.82], [-11.49, 2.74, 23.87], [-13.76, 4.99, 23.99], [-11.51, 2.57, 27.33], [-0.11, 0.08, 26.95], [-0.02, 4.93, 27.31], [-11.52, 7.4, 27.55], [-1.86, 5.1, 41.16], [-1.86, 6.71, 38.86], [-1.86, 3.48, 36.61], [-1.86, 5.07, 34.33], [-1.87, 6.71, 32.13], [-0.48, 5.93, 29.89], [-3.23, 7.52, 41.16], [-3.24, 9.13, 38.86], [-3.24, 5.9, 36.61], [-3.25, 7.51, 34.36], [-3.23, 9.14, 32.1], [-1.86, 8.37, 29.72], [-1.86, 0.25, 41.16], [-1.86, 1.86, 38.86], [-1.86, 8.32, 36.61], [-1.86, 0.23, 34.35], [-1.87, 1.88, 32.11], [-0.5, 1.06, 29.88], [-3.23, 2.68, 41.16], [-3.24, 4.29, 38.86], [-3.24, 1.05, 36.61], [-3.24, 2.67, 34.34], [-3.22, 4.31, 32.01], [-1.88, 3.45, 29.59], [-4.61, 5.1, 41.16], [-4.61, 6.71, 38.86], [-4.62, 3.48, 36.61], [-4.62, 5.09, 34.34], [-4.62, 6.68, 32.08], [-3.23, 5.93, 29.71], [-5.99, 7.52, 41.16], [-5.99, 9.13, 38.86], [-6.0, 5.9, 36.61], [-6.0, 7.51, 34.36], [-6.02, 9.14, 32.1], [-4.62, 8.39, 29.89], [-4.61, 0.25, 41.16], [-4.61, 1.86, 38.86], [-4.62, 8.32, 36.61], [-4.62, 0.25, 34.37], [-4.62, 1.86, 32.1], [-3.25, 1.07, 29.8], [-5.99, 2.68, 41.16], [-5.99, 4.29, 38.86], [-6.0, 1.05, 36.61], [-6.0, 2.67, 34.34], [-6.02, 4.31, 32.02], [-4.62, 3.48, 29.78], [-7.37, 5.1, 41.16], [-7.37, 6.71, 38.86], [-7.37, 3.48, 36.61], [-7.38, 5.07, 34.33], [-7.37, 6.7, 32.13], [-6.01, 5.92, 29.71], [-8.75, 7.52, 41.16], [-8.75, 9.13, 38.86], [-8.75, 5.9, 36.61], [-8.76, 7.52, 34.37], [-8.76, 9.08, 32.04], [-7.37, 8.37, 29.72], [-7.37, 0.25, 41.16], [-7.37, 1.86, 38.86], [-7.37, 8.32, 36.61], [-7.38, 0.23, 34.35], [-7.37, 1.88, 32.11], [-5.99, 1.06, 29.8], [-8.75, 2.68, 41.16], [-8.75, 4.29, 38.86], [-8.75, 1.05, 36.61], [-8.76, 2.66, 34.35], [-8.76, 4.23, 32.02], [-7.36, 3.45, 29.6], [-10.13, 5.1, 41.16], [-10.13, 6.71, 38.86], [-10.13, 3.48, 36.61], [-10.13, 5.08, 34.35], [-10.15, 6.7, 32.11], [-8.76, 5.93, 29.89], [-11.51, 7.52, 41.16], [-11.51, 9.13, 38.86], [-11.51, 5.9, 36.61], [-11.51, 7.51, 34.34], [-11.52, 9.16, 32.06], [-10.11, 8.35, 29.75], [-10.13, 0.25, 41.16], [-10.13, 1.86, 38.86], [-10.13, 8.32, 36.61], [-10.14, 0.23, 34.36], [-10.14, 1.85, 32.11], [-8.74, 1.06, 29.88], [-11.51, 2.68, 41.16], [-11.51, 4.29, 38.86], [-11.51, 1.05, 36.61], [-11.51, 2.67, 34.33], [-11.52, 4.31, 32.04], [-10.11, 3.43, 29.71], [-12.88, 5.1, 41.16], [-12.89, 6.71, 38.86], [-12.89, 3.48, 36.61], [-12.89, 5.08, 34.35], [-12.88, 6.7, 32.11], [-11.51, 5.8, 29.71], [-0.48, 7.52, 41.16], [-0.48, 9.13, 38.86], [-0.48, 5.9, 36.61], [-0.48, 7.52, 34.37], [-0.48, 9.08, 32.04], [-12.91, 8.35, 29.75], [-12.88, 0.25, 41.16], [-12.89, 1.86, 38.86], [-12.89, 8.32, 36.61], [-12.89, 0.24, 34.36], [-12.89, 1.85, 32.11], [-11.51, 1.02, 29.7], [-0.48, 2.68, 41.16], [-0.48, 4.29, 38.86], [-0.48, 1.05, 36.61], [-0.48, 2.67, 34.35], [-0.48, 4.23, 32.02], [-12.91, 3.43, 29.72]], "relaxed_positions_A": [[-6.89, 8.79, 6.84], [-4.59, 6.15, 7.01], [-4.59, 1.19, 7.25], [-6.89, 3.46, 7.17], [-4.6, 1.32, 10.38], [-6.89, 8.4, 10.39], [-6.89, 3.59, 10.4], [-9.2, 5.81, 10.53], [-6.89, 3.62, 13.66], [-4.6, 0.98, 13.8], [-4.6, 5.83, 13.8], [-6.89, 8.04, 13.94], [-4.6, 5.8, 16.99], [-6.89, 3.16, 17.13], [-6.89, 8.01, 17.13], [-9.19, 0.52, 17.27], [-6.89, 7.98, 20.32], [-4.6, 5.34, 20.46], [-4.6, 0.49, 20.46], [-6.89, 2.7, 20.6], [-4.6, 0.53, 23.62], [-6.89, 7.55, 23.8], [-6.91, 2.75, 23.8], [-9.23, 4.93, 23.98], [-6.92, 2.6, 27.03], [-9.13, 0.04, 26.93], [-9.22, 4.83, 27.26], [-6.89, 7.11, 27.33], [-2.29, 8.79, 6.84], [-13.78, 6.15, 7.01], [-13.78, 1.19, 7.25], [-2.3, 3.46, 7.17], [-0.0, 1.32, 10.38], [-2.3, 8.4, 10.39], [-2.3, 3.59, 10.4], [-4.6, 5.81, 10.53], [-2.3, 3.62, 13.66], [0.0, 0.98, 13.8], [0.0, 5.83, 13.8], [-2.3, 8.04, 13.94], [0.0, 5.8, 16.99], [-2.3, 3.16, 17.13], [-2.3, 8.01, 17.13], [-4.6, 0.52, 17.27], [-2.3, 7.98, 20.32], [0.0, 5.34, 20.46], [0.0, 0.49, 20.46], [-2.3, 2.7, 20.6], [-0.0, 0.51, 23.62], [-2.31, 7.55, 23.8], [-2.3, 2.75, 23.8], [-4.6, 4.92, 23.93], [-2.31, 2.61, 27.03], [-4.61, 0.03, 26.94], [-4.61, 4.83, 27.2], [-2.34, 7.11, 27.33], [-11.48, 8.79, 6.84], [-9.19, 6.15, 7.01], [-9.19, 1.19, 7.25], [-11.49, 3.46, 7.17], [-9.19, 1.32, 10.38], [-11.49, 8.4, 10.39], [-11.49, 3.59, 10.4], [-0.0, 5.81, 10.53], [-11.49, 3.62, 13.66], [-9.19, 0.98, 13.8], [-9.19, 5.83, 13.8], [-11.49, 8.04, 13.94], [-9.19, 5.8, 16.99], [-11.49, 3.16, 17.13], [-11.49, 8.01, 17.13], [-13.79, 0.52, 17.27], [-11.49, 7.98, 20.32], [-9.19, 5.34, 20.46], [-9.19, 0.49, 20.46], [-11.49, 2.7, 20.6], [-9.2, 0.51, 23.62], [-11.5, 7.56, 23.83], [-11.49, 2.72, 23.83], [-13.76, 4.93, 23.98], [-11.5, 2.54, 27.22], [-0.1, 0.04, 26.93], [-0.0, 4.83, 27.26], [-11.51, 7.33, 27.54], [-1.86, 5.09, 41.1], [-1.86, 6.7, 38.81], [-1.86, 3.46, 36.55], [-1.86, 5.07, 34.28], [-1.88, 6.7, 32.08], [-0.49, 5.89, 29.83], [-3.24, 7.51, 41.1], [-3.24, 9.12, 38.81], [-3.24, 5.89, 36.55], [-3.25, 7.51, 34.31], [-3.23, 9.14, 32.07], [-1.87, 8.32, 29.68], [-1.86, 0.24, 41.1], [-1.86, 1.85, 38.81], [-1.86, 8.31, 36.55], [-1.85, 0.24, 34.3], [-1.87, 1.87, 32.07], [-0.5, 1.03, 29.85], [-3.24, 2.66, 41.1], [-3.24, 4.27, 38.81], [-3.24, 1.04, 36.55], [-3.24, 2.67, 34.29], [-3.23, 4.29, 31.98], [-1.88, 3.42, 29.57], [-4.61, 5.09, 41.1], [-4.62, 6.7, 38.81], [-4.62, 3.46, 36.55], [-4.62, 5.08, 34.29], [-4.62, 6.69, 32.05], [-3.24, 5.88, 29.68], [-5.99, 7.51, 41.1], [-6.0, 9.12, 38.81], [-6.0, 5.89, 36.55], [-5.99, 7.51, 34.31], [-6.01, 9.14, 32.07], [-4.62, 8.35, 29.84], [-4.61, 0.24, 41.1], [-4.62, 1.85, 38.81], [-4.62, 8.31, 36.55], [-4.62, 0.25, 34.33], [-4.62, 1.87, 32.06], [-3.25, 1.04, 29.76], [-5.99, 2.66, 41.1], [-6.0, 4.27, 38.81], [-6.0, 1.04, 36.55], [-6.0, 2.67, 34.29], [-6.01, 4.3, 31.98], [-4.62, 3.44, 29.73], [-7.37, 5.09, 41.1], [-7.37, 6.7, 38.81], [-7.38, 3.46, 36.55], [-7.38, 5.07, 34.28], [-7.36, 6.7, 32.08], [-6.0, 5.88, 29.67], [-8.75, 7.51, 41.1], [-8.75, 9.12, 38.81], [-8.76, 5.89, 36.55], [-8.76, 7.51, 34.32], [-8.76, 9.07, 32.02], [-7.36, 8.32, 29.68], [-7.37, 0.24, 41.1], [-7.37, 1.85, 38.81], [-7.38, 8.31, 36.55], [-7.39, 0.24, 34.3], [-7.37, 1.87, 32.06], [-5.99, 1.04, 29.75], [-8.75, 2.66, 41.1], [-8.75, 4.27, 38.81], [-8.76, 1.04, 36.55], [-8.76, 2.67, 34.31], [-8.76, 4.22, 31.99], [-7.36, 3.42, 29.57], [-10.13, 5.09, 41.1], [-10.13, 6.7, 38.81], [-10.13, 3.46, 36.55], [-10.13, 5.08, 34.3], [-10.14, 6.68, 32.06], [-8.75, 5.89, 29.83], [-11.51, 7.51, 41.1], [-11.51, 9.12, 38.81], [-11.51, 5.89, 36.55], [-11.51, 7.52, 34.29], [-11.51, 9.15, 32.02], [-10.1, 8.31, 29.73], [-10.13, 0.24, 41.1], [-10.13, 1.85, 38.81], [-10.13, 8.31, 36.55], [-10.14, 0.24, 34.31], [-10.14, 1.84, 32.06], [-8.74, 1.03, 29.85], [-11.51, 2.66, 41.1], [-11.51, 4.27, 38.81], [-11.51, 1.04, 36.55], [-11.51, 2.67, 34.28], [-11.51, 4.29, 32.0], [-10.11, 3.39, 29.68], [-12.89, 5.09, 41.1], [-12.89, 6.7, 38.81], [-12.89, 3.46, 36.55], [-12.89, 5.08, 34.3], [-12.88, 6.68, 32.06], [-11.51, 5.74, 29.68], [-0.48, 7.51, 41.1], [-0.48, 9.12, 38.81], [-0.48, 5.89, 36.55], [-0.48, 7.51, 34.32], [-0.48, 9.07, 32.02], [-12.92, 8.31, 29.73], [-12.89, 0.24, 41.1], [-12.89, 1.85, 38.81], [-12.89, 8.31, 36.55], [-12.89, 0.24, 34.31], [-12.88, 1.84, 32.06], [-11.51, 1.0, 29.65], [-0.48, 2.66, 41.1], [-0.48, 4.27, 38.81], [-0.48, 1.04, 36.55], [-0.48, 2.67, 34.31], [-0.48, 4.23, 31.99], [-12.92, 3.39, 29.69]], "largest_force_eV_per_A": 0.027}, "run_times": ["structure search with the learned potential PET-MAD and D3 (204 atoms): 278 s on 16 vCPUs (AMD EPYC).", "r²SCAN+rVV10 potentials and edges of a bulk crystal in our DFT code (4 atoms): 5 s on 16 vCPUs (AMD EPYC).", "HSE06 band edges of a bulk crystal in our DFT code (4 atoms): 37 s on 16 vCPUs (AMD EPYC).", "r²SCAN+rVV10 relaxation of a slab in our DFT code, 3 runs (84 to 204 atoms): 84 to 1,569 s each on 16 vCPUs (AMD EPYC, Intel Xeon).", "r²SCAN+rVV10 single point of a slab in our DFT code (204 atoms): 408 s on 60 vCPUs (AMD EPYC).", "r²SCAN+rVV10 single point of a slab in our DFT code, 2 runs (84 to 120 atoms): 67 to 132 s each on 16 vCPUs (AMD EPYC, Intel Xeon)."]}